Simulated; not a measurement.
{"series": "Selective deposition: each precursor on a layer of aniline on amorphous Al₂O₃ with 7.2 F per nm²", "what_changes": "the precursor", "about": "These values are gathered from the members' own records, and the series may have further members that aren't given here. A pair of members is compared in the methods that have both. The methods disagree on it if two put it in opposite orders, each by more than any stated margin, and it's otherwise too close to tell if one is within that margin. Signs are counted likewise. A percentage is null where the mean size is within the margin. Agreement between methods doesn't show that they're right.", "quantities": [{"quantity": "the whole precursor's adsorption energy on the full layer, in eV", "methods_and_checks": ["Plane-wave PAW DFT on slabs in the DFT code. Learned potentials proposed the structures, r²SCAN+rVV10 converged them, and any other method is a single point on those. Energies have no zero-point terms. Each member has the fastest of its searched reactions, by transition-state theory at 250 °C and 10 Pa, so the sort can change along the series. A product can fall back until its by-product leaves, or until a further step uses it up, which is assumed to take a second. An H atom that splits off an arriving molecule on a metal is assumed not to return. The layer is one packing in a small periodic cell, on an ideal slab, and a missing molecule repeats in every cell. A real layer has a range of gaps, and boundaries and dirt, and can spread aside to make room. A co-reactant can also change it, as by hydrolysing a silane's remaining ligands. So these numbers don't say whether a real film grows. No barrier in a layer has been checked against a measurement. Forty cases on layers were searched again, from another seed and with twice the effort. In r²SCAN+rVV10, 76 bound states moved by 0.06 eV on average (5% of the binding), and three were lower by 0.2 to 0.9 eV. 126 reactions' tops moved by 0.15 eV (13% of their mean distance from the gas's level): 12 were lower by 0.2 to 1.3 eV, and 14 higher by 0.2 to 1.0. So the fastest rate at 250 °C moved over a hundredfold on 17 of 75 faces. Both searches share their potentials and their rules for sites, and can miss the same path. These are calculated steps on ideal slabs, and no forecast of whether or where a film grows, even where the methods agree. A rule that we built on such steps called 22 of 50 published cases of selective deposition rightly (44%), where always saying “no selectivity” gets 25."], "members": [{"member": "HfCl₄ [hafnium tetrachloride]", "r²SCAN+rVV10": -1.44, "rev-vdW-DF2": -1.1, "optB88-vdW": -1.36, "HSE06-D3(BJ)": -1.47, "ωB97M-V": -1.55}, {"member": "MoCl₅ [molybdenum pentachloride]", "r²SCAN+rVV10": -1.06, "rev-vdW-DF2": -0.8, "optB88-vdW": -1.07, "HSE06-D3(BJ)": -1.13}, {"member": "MoO₂Cl₂ [dichlorodioxomolybdenum]", "rev-vdW-DF2": -0.75, "optB88-vdW": -0.98, "HSE06-D3(BJ)": -1.09, "ωB97M-V": -0.95}, {"member": "Ru(EtCp)₂ [bis(ethylcyclopentadienyl)ruthenium]", "r²SCAN+rVV10": -0.9, "rev-vdW-DF2": -0.78, "optB88-vdW": -1.12, "HSE06-D3(BJ)": -1.0, "ωB97M-V": -0.98}, {"member": "Ru(tmm)(CO)₃ [tricarbonyl(trimethylenemethane)ruthenium]", "r²SCAN+rVV10": -0.74, "rev-vdW-DF2": -0.55, "optB88-vdW": -0.87, "HSE06-D3(BJ)": -0.73, "ωB97M-V": -0.74}]}, {"quantity": "the energy of the fastest reaction's top on the full layer, from the reactants, in eV"}]}